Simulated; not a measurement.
{"formula": "Th2OsI2", "space_group": "R-3m", "property": "orbital make-up of the electronic states", "method": {"name": "r²SCAN+rVV10, with Löwdin's projections of the states", "program": "our DFT code", "known_error": "In our tests on 61 crystals, our DFT code and VASP agreed within 0.05 eV on a centre and 1 point on a share nine times in ten, but another choice of orbitals often changes a share by 10 to 60% of itself, and typically moves a centre by 0.1 eV, or by 0.3 for an early metal's d and 0.7 for a metal's p."}, "notes": ["Our DFT code projects the states on free atoms' orbitals, made orthogonal by Löwdin's method, and our own script averages over energy, so counts and shares are approximate.", "A shell's centre is the mean energy of the middle 80% of its filled states, over all its element's atoms, and its marks are the means around their 10% and 90% points. Its count includes its share of the bonds, so a formally empty shell has one too.", "Energies are from the Fermi level, and states are counted down to −12 eV, or −17 for Th 6d and I 5p. A shell may have gaps between its marks, so its centre is a mean and needn't be a level. Weight in a distant band can pull a mark far out, and the centre too.", "Densities of states are of both spins, and are converged to about 5%, except beside narrow peaks and in dips. Those at the Fermi level are averaged over about 0.1 eV, so beside a steep edge they take in its tail.", "The rest of the states lies in shells that aren't named, such as most elements' outer s, or in no orbital, as between the atoms. Most metals' empty p shells aren't projected on, so their neighbours' counts and shares take in part of that weight.", "The d shell of Th is wide enough to take in part of the neighbours' states, so its weight in the filled states and at the Fermi level can be too high.", "The f shell of Th is empty in the free atom, so its count is mixed in from other states, and its weight in the filled states and at the Fermi level depends much on the projection."], "values": {"filled_shells": {"Th 6d": {"electrons_per_atom": 2.6, "centre_eV": -2.8, "lower_mark_eV": -5.2, "upper_mark_eV": -0.5}, "Th 5f": {"electrons_per_atom": 0.6, "centre_eV": -2.14, "lower_mark_eV": -3.3, "upper_mark_eV": -0.9}, "Os 5d": {"electrons_per_atom": 7.1, "centre_eV": -2.31, "lower_mark_eV": -3.5, "upper_mark_eV": -1.7}, "I 5p": {"electrons_per_atom": 5.2, "centre_eV": -3.57, "lower_mark_eV": -4.7, "upper_mark_eV": -2.2}}, "states_at_the_fermi_level_per_eV_per_atom": 0.22, "mean_states_per_eV_per_atom_in_ranges_from_the_fermi_level": {"−1.5 to 0 eV": 0.27, "−0.3 to 0 eV": 0.15, "0 to 0.3 eV": 0.47, "0 to 1.5 eV": 0.54}, "shares_at_the_fermi_level_percent": {"Th 6d": 58, "Th 5f": 14, "I 5p": 6, "Os 5d": 4, "the rest": 18}, "states_at_the_fermi_level_per_eV_per_atom_of_its_element": {"Th 6d": 0.32, "Th 5f": 0.077, "Os 5d": 0.049, "I 5p": 0.033}}, "structure": {"cell": {"a": 4.162, "c": 33.28}, "sites": [["Th", "6c", 0, 0, 0.3791], ["Os", "3a", 0, 0, 0], ["I", "6c", 0, 0, 0.2177]], "relaxed_in": "r²SCAN+rVV10", "starting_structure": "a guess, made by putting other elements into a known structure and scaling its cell"}, "ground_state": {"method": "r²SCAN+rVV10", "program": "our DFT code", "energy_above_hull_meV_per_atom": 0, "magnetic_order": "none"}, "notes_on_the_results": {"notes": ["Within 1.5 eV of the Fermi level the density of states, per eV and atom and averaged over about 0.1 eV, is highest (1.07) at +1.10 eV. It stays above half of that from +0.88 to +1.23 eV. Within 1.5 eV of the Fermi level it is lowest (0.021) at −1.40 eV.", "These states are calculated without spin–orbit coupling, which would split I 5p, Os 5d, Th 5f and Th 6d."]}, "run_times": {"this_property": ["Our DFT code, r²SCAN+rVV10 single point with density of states (5 atoms, 10×10×10 k-mesh, 18×18×18 k-mesh for the density of states): 23 s on 16 vCPUs (AMD EPYC)."]}}